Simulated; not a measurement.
{"formula": "Ca5TaN5", "space_group": "Pbcm", "property": "lattice thermal conductivity", "of": {"temperature_K": 300}, "method": {"name": "the phonons' Boltzmann equation with three-phonon, four-phonon and isotope scattering, and wave-like tunnelling between branches, on forces from r²SCAN", "program": "The DFT code, phono3py 4.13 and FourPhonon 1.3, with our own scripts for the force constants", "known_error": "In our test of r²SCAN near 300 K on 44 crystals that are bonded in three dimensions, it lay typically 13% above single crystals' measured values and 50% above polycrystals', and one in ten was off by a factor of 2."}, "notes": ["The crystal is taken as perfectly ordered, and any mixing of its elements on one kind of site, as in a solid solution, would usually lower the conductivity, and greatly if their masses differ widely.", "The conductivity is a mean over directions, for the perfect lattice as it is at 0 K, whether or not that survives to this temperature.", "The force constants were fitted to the forces in 36 randomly displaced supercells, with Born charges found by perturbation theory with r²SCAN.", "The strongest bonds set the cubic forces' share, which says little of a loosely held atom.", "The carriers' medians are weighted by the heat that each mode carries, and that of the free path needn't be the product of the other two. These medians follow whichever modes still carry the heat, so more scattering can raise them.", "Branches are counted from the lowest at each wavevector.", "The phonons' mesh has 105 wavevectors, and a listed mode's share of the heat is that of all its equivalent wavevectors together. The modes nearest Γ also stand for the longer waves that the mesh misses, so their shares, and those of the lowest frequencies, depend on the mesh.", "Tunnelling between branches is in the conductivity, and is left out of the shares of the heat and of the medians.", "An element's sites are numbered in the order in which the structure lists them.", "Wavevectors q are in the reciprocal axes of the conventional cell.", "The values leave out spin–orbit coupling.", "The remaining notes are on the crystal's structure and ground state.", "The gap in r²SCAN is typically 20 to 30% too narrow, by our tests."], "values": {"conductivity_W_per_m_K": 4.0, "conductivity_by_axis_W_per_m_K": {"a": 3.7, "b": 3.5, "c": 4.8}, "isotopically_pure_conductivity_W_per_m_K": 4.0, "conductivity_in_100_nm_grains_W_per_m_K": 3.0, "conductivity_by_axis_within_one_100_nm_grain_W_per_m_K": {"a": 2.9, "b": 2.4, "c": 3.6}, "frequency_below_which_heat_is_carried_in_100_nm_grains_cm-1": {"50%": 75, "90%": 215}, "percent_of_heat_by_the_lowest_three_branches_in_100_nm_grains": 41, "lattice_thermal_diffusivity_mm2_per_s": 1.9, "isochoric_heat_capacity_MJ_per_m3_K": 2.08, "heat_carriers": {"median_free_path_nm": 32, "median_speed_km_per_s": 3.1, "median_lifetime_ps": 8.6, "percent_of_heat_capacity_that_carries_half_the_heat": 0.79}, "frequency_below_which_heat_is_carried_cm-1": {"50%": 65, "90%": 191}, "percent_of_heat_by_frequency_cm-1": {"0 to 25": 4, "25 to 50": 32, "50 to 75": 24, "75 to 100": 19, "100 to 125": 4, "125 to 150": 2, "150 to 175": 2, "175 to 200": 3, "200 to 225": 3, "225 to 250": 1, "over 250": 5}, "percent_of_heat_by_branch": {"1": 16, "2": 23, "3": 8, "4": 16, "5": 10, "6": 2, "7 to 132": 25}, "modes_that_carry_the_most_heat": [{"branch": 4, "at": "q = (0, 1/3, 0)", "equivalent_wavevectors": 2, "frequency_cm-1": 43, "speed_km_per_s": 6.2, "lifetime_ps": 26, "percent_of_heat": 4.7}, {"branch": 2, "at": "q = (1/7, 1/3, 0)", "equivalent_wavevectors": 4, "frequency_cm-1": 39, "speed_km_per_s": 3.9, "lifetime_ps": 29, "percent_of_heat": 4.3}, {"branch": 4, "at": "q = (0, 0, 1/5)", "equivalent_wavevectors": 2, "frequency_cm-1": 60, "speed_km_per_s": 5.8, "lifetime_ps": 15, "percent_of_heat": 3.8}, {"branch": 2, "at": "q = (0, 0, 1/5)", "equivalent_wavevectors": 2, "frequency_cm-1": 34, "speed_km_per_s": 3.5, "lifetime_ps": 32, "percent_of_heat": 3.0}, {"branch": 2, "at": "q = (1/7, 0, 0)", "equivalent_wavevectors": 2, "frequency_cm-1": 26, "speed_km_per_s": 3.2, "lifetime_ps": 44, "percent_of_heat": 2.6}, {"branch": 5, "at": "q = (1/7, 0, 1/5)", "equivalent_wavevectors": 4, "frequency_cm-1": 77, "speed_km_per_s": 5.1, "lifetime_ps": 8.8, "percent_of_heat": 2.5}, {"branch": 1, "at": "q = (1/7, 1/3, 0)", "equivalent_wavevectors": 4, "frequency_cm-1": 34, "speed_km_per_s": 3.3, "lifetime_ps": 24, "percent_of_heat": 2.4}, {"branch": 2, "at": "q = (0, 1/3, 0)", "equivalent_wavevectors": 2, "frequency_cm-1": 23, "speed_km_per_s": 3.4, "lifetime_ps": 41, "percent_of_heat": 2.3}], "heat_capacity_weighted_anharmonic_linewidth_percent_of_frequency": 1.9, "cubic_forces_at_classical_thermal_displacements_percent_of_harmonic": 14, "four_phonon_percent_of_heat_carrying_phonons_scattering": 5, "tunnelling_percent_of_conductivity": 14}, "structure": {"cell": {"a": 6.134, "b": 16.931, "c": 6.88}, "sites": [["Ca", "4c", 0.0287, 0.25, 0], ["Ca", "4d", 0.177, 0.0806, 0.25], ["Ca", "4d", 0.4966, 0.2351, 0.25], ["Ca", "8e", 0.3099, 0.5798, 0.0059], ["Ta", "4d", 0.2601, 0.4066, 0.25], ["N", "4d", 0.0403, 0.9431, 0.25], ["N", "4d", 0.1517, 0.676, 0.25], ["N", "4d", 0.4635, 0.4935, 0.25], ["N", "8e", 0.3423, 0.1569, 0.5221]], "relaxed_in": "r²SCAN", "starting_structure": "a guess, made by putting other elements into another crystal's structure, and relaxing or resizing it with learned potentials"}, "ground_state": {"method": "r²SCAN", "program": "dft", "energy_above_hull_meV_per_atom": 0, "magnetic_order": "none"}, "notes_on_the_results": {"notes": ["The conductivity would be 5% higher without four-phonon scattering, and unchanged in the relaxation-time approximation.", "Our own correction for the longest sound waves, which phono3py's mesh samples poorly, gives 15% of the conductivity.", "The grains' walls are taken to scatter every phonon. The conductivity in grains includes 0.56 W/(m K) of tunnelling, which was calculated again with the walls' scattering added to the modes' widths. The values by axis within one grain include tunnelling.", "Tunnelling isn't calculated again for the mean values without four-phonon scattering and with one isotope of each element, but is held at 0.56 W/(m K).", "By the fitted force constants, the lowest optical mode at Γ is 42 cm⁻¹, moving the atoms mostly along a, with 44% of its kinetic energy on Ca (18% on Ca4 and 10% on Ca3), 40% on Ta and 16% on N; and the lowest mode of the waves that double the cell, at q = (0, 1/2, 0), is 26 cm⁻¹, moving the atoms mostly along a, with 44% of its kinetic energy on Ca (18% on Ca4), 40% on Ta and 15% on N. Under 40 cm⁻¹ the fit can be off by tens of cm⁻¹, and can hide a weak instability. A mode can be low because its atoms are heavy, so these shares needn't show which atom is held most loosely.", "A separate calculation of its harmonic spectrum, by frozen waves, found no imaginary mode at its own wavevectors."]}, "run_times": {"this_property": ["Drawing of randomly displaced supercells: 4 s on 4 vCPUs (Intel Xeon).", "r²SCAN single point, 40 runs: from 19 s (132 atoms, 4 k-points) to 2.9 min (220 atoms, 8 k-points) on 16 vCPUs, summing to 47 min.", "r²SCAN DFPT permittivity and Born charges with their ground state (44 atoms, 24 k-points, further k-points of its own for the field's response): 2.5 min on 16 vCPUs (Intel Xeon).", "phono3py and FourPhonon, phonon Boltzmann transport with three-phonon scattering and randomly sampled four-phonon processes, after a fit of force constants to given forces (44 atoms, 105 three-phonon q-points): 12 min on 16 vCPUs (Intel Xeon).", "Together these used 16 vCPU-hours."]}}